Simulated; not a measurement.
{"series": "Reactions of WCl6 in the gas: abstraction at W–Cl", "what_changes": "the other molecule", "about": "These values are gathered from the members' own records, and the series may have further members that aren't given here. A pair of members is compared in the methods that have both. The methods disagree on it if two put it in opposite orders, each by more than any stated margin, and it's otherwise too close to tell if one is within that margin. Signs are counted likewise. A percentage is null where the mean size is within the margin. Agreement between methods doesn't show that they're right.", "quantities": [{"quantity": "the reaction's enthalpy at 298 K, in kJ/mol", "methods_and_checks": ["Single points in def2-TZVPD in PySCF, on ωB97X-D3(BJ) structures (or in a few cases ωB97X-V's) that the learned potential OrbMol-v2 proposed, with harmonic thermal terms. Each is one reaction of free molecules in the gas, which was listed by rule, and the pair may react faster in another way. Against measurements on small molecules, ωB97M-V missed three of our five marks. Its reaction enthalpies are off by 7 kJ/mol on average (8%) in 27 cases with no transition metal, which passed, and by 20 (24%) in 14 with one, which missed. Its 16 rates of abstraction are off threefold on average, which passed. Its 12 other rates are off twentyfold, and their changes between like cases by 106%, which missed. The worst are its only two of transition metals: Ti(NMe2)4 with NH3 is ten million times too slow, for no known reason, and Fe(CO)4 with H2, which changes spin, 20,000 times too fast. Its 20 activation energies are off by 7 kJ/mol (42%), which missed. In that order CCSD(T), which lacks that Ti case, is off by 6%, 16%, elevenfold, eightfold and 21%. Four more cases have no calculated rate. Nearly all the rates are of silanes and germanes, and none is of Mo, W, Ru, Rh or Ir, nor of an exchange between centres, a silylation, an addition to an oxo or a transfer of O."], "members": [{"member": "WCl6 + CH3 → WCl5 + CH3Cl", "note": "Its own record has doubts.", "ωB97M-V": -163.9, "PW6B95-D3(BJ)": -134.1, "PBE0-D3(BJ)": -131.6, "r²SCAN-D4": -88.4}, {"member": "WCl6 + GeH3 → WCl5 + GeH3Cl", "note": "Its own record has doubts.", "ωB97M-V": -217.0, "PW6B95-D3(BJ)": -188.4, "PBE0-D3(BJ)": -185.9, "r²SCAN-D4": -154.3}, {"member": "WCl6 + H → WCl5 + HCl", "note": "Its own record has doubts.", "ωB97M-V": -240.3, "PW6B95-D3(BJ)": -208.0, "PBE0-D3(BJ)": -203.6, "r²SCAN-D4": -179.4}, {"member": "WCl6 + SiCl3 → WCl5 + SiCl4", "note": "Its own record has doubts.", "ωB97M-V": -273.2, "PW6B95-D3(BJ)": -229.4, "PBE0-D3(BJ)": -227.2, "r²SCAN-D4": -196.5}, {"member": "WCl6 + SiH3 → WCl5 + SiH3Cl", "note": "Its own record has doubts.", "ωB97M-V": -270.7, "PW6B95-D3(BJ)": -233.9, "PBE0-D3(BJ)": -227.8, "r²SCAN-D4": -196.8}], "agreement": {"margin": 4.0, "all methods": {"on_each_member's_sign": {"agree": 5, "disagree": 0}, "on_each_pair's_order": {"agree": 9, "disagree": 0, "too_close_to_tell": 1}}, "PW6B95-D3(BJ) against ωB97M-V": {"on_each_member's_sign": {"agree": 5, "disagree": 0}, "on_each_pair's_order": {"agree": 9, "disagree": 0, "too_close_to_tell": 1}, "mean_difference": 34.3, "mean_absolute_difference_as_percent_of_the_mean_size": 14.7, "mean_absolute_difference_in_changes_between_members_as_percent_of_their_mean_size": 13.7}, "PBE0-D3(BJ) against ωB97M-V": {"on_each_member's_sign": {"agree": 5, "disagree": 0}, "on_each_pair's_order": {"agree": 9, "disagree": 0, "too_close_to_tell": 1}, "mean_difference": 37.8, "mean_absolute_difference_as_percent_of_the_mean_size": 16.2, "mean_absolute_difference_in_changes_between_members_as_percent_of_their_mean_size": 14.8}, "r²SCAN-D4 against ωB97M-V": {"on_each_member's_sign": {"agree": 5, "disagree": 0}, "on_each_pair's_order": {"agree": 9, "disagree": 0, "too_close_to_tell": 1}, "mean_difference": 69.9, "mean_absolute_difference_as_percent_of_the_mean_size": 30.0, "mean_absolute_difference_in_changes_between_members_as_percent_of_their_mean_size": 16.3}}}, {"quantity": "the enthalpy of the fastest path's highest saddle over the free reactants at 298 K, in kJ/mol", "methods_and_checks": ["Single points in def2-TZVPD in PySCF, on ωB97X-D3(BJ) structures (or in a few cases ωB97X-V's) that the learned potential OrbMol-v2 proposed, with harmonic thermal terms. Each is one reaction of free molecules in the gas, which was listed by rule, and the pair may react faster in another way. Against measurements on small molecules, ωB97M-V missed three of our five marks. Its reaction enthalpies are off by 7 kJ/mol on average (8%) in 27 cases with no transition metal, which passed, and by 20 (24%) in 14 with one, which missed. Its 16 rates of abstraction are off threefold on average, which passed. Its 12 other rates are off twentyfold, and their changes between like cases by 106%, which missed. The worst are its only two of transition metals: Ti(NMe2)4 with NH3 is ten million times too slow, for no known reason, and Fe(CO)4 with H2, which changes spin, 20,000 times too fast. Its 20 activation energies are off by 7 kJ/mol (42%), which missed. In that order CCSD(T), which lacks that Ti case, is off by 6%, 16%, elevenfold, eightfold and 21%. Four more cases have no calculated rate. Nearly all the rates are of silanes and germanes, and none is of Mo, W, Ru, Rh or Ir, nor of an exchange between centres, a silylation, an addition to an oxo or a transfer of O."], "members": [{"member": "WCl6 + CH3 → WCl5 + CH3Cl", "note": "Its own record has doubts.", "ωB97M-V": 0.7, "PW6B95-D3(BJ)": -12.5, "PBE0-D3(BJ)": -10.5, "r²SCAN-D4": -12.5}, {"member": "WCl6 + H → WCl5 + HCl", "note": "Its own record has doubts.", "ωB97M-V": 5.9, "PW6B95-D3(BJ)": -3.9, "PBE0-D3(BJ)": -5.9, "r²SCAN-D4": -15.0}], "agreement": {"margin": 4.0, "all methods": {"on_each_member's_sign": {"agree": 0, "disagree": 1, "too_close_to_tell": 1}, "on_each_pair's_order": {"agree": 0, "disagree": 0, "too_close_to_tell": 1}}, "PW6B95-D3(BJ) against ωB97M-V": {"on_each_member's_sign": {"agree": 0, "disagree": 0, "too_close_to_tell": 2}, "on_each_pair's_order": {"agree": 1, "disagree": 0}, "mean_difference": -11.5, "mean_absolute_difference_as_percent_of_the_mean_size": null, "mean_absolute_difference_in_changes_between_members_as_percent_of_their_mean_size": 65.4}, "PBE0-D3(BJ) against ωB97M-V": {"on_each_member's_sign": {"agree": 0, "disagree": 1, "too_close_to_tell": 1}, "on_each_pair's_order": {"agree": 1, "disagree": 0}, "mean_difference": -11.5, "mean_absolute_difference_as_percent_of_the_mean_size": null, "mean_absolute_difference_in_changes_between_members_as_percent_of_their_mean_size": 11.5}, "r²SCAN-D4 against ωB97M-V": {"on_each_member's_sign": {"agree": 0, "disagree": 1, "too_close_to_tell": 1}, "on_each_pair's_order": {"agree": 0, "disagree": 0, "too_close_to_tell": 1}, "mean_difference": -17.0, "mean_absolute_difference_as_percent_of_the_mean_size": null, "mean_absolute_difference_in_changes_between_members_as_percent_of_their_mean_size": 148.1}}}]}